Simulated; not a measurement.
{"series": "Adsorption of the compounds MH4 on Si(100)-(2×1), with one NH₂ and one H on each dimer, and every NH₂ on the same side of the row", "what_changes": "the central atom M", "about": "These values are gathered from the members' own records, and the series may have further members that aren't given here. A pair of members is compared in the methods that have both. The methods disagree on it if two put it in opposite orders, each by more than any stated margin, and it's otherwise too close to tell if one is within that margin. Signs are counted likewise. A percentage is null where the mean size is within the margin. Agreement between methods doesn't show that they're right.", "quantities": [{"quantity": "adsorption energy, in eV", "methods_and_checks": ["Plane-wave PAW DFT, with one adsorbate in a periodic slab's cell. A learned potential proposed the poses, r²SCAN+rVV10 relaxed the best, and the other functionals took its lowest structure, which they relaxed again on metals and left as it was elsewhere, so another form may be lower in them. Each value is for the lowest structure found in which the adsorbate stays whole, counted from the clean slab and the free adsorbate, and is negative for binding. A member that reacted in every start, or in effect in its lowest structure, is missing. Reactions weren't searched for and no barrier was calculated, so a member with no remark on a lower product may be only metastable too. Members can also differ in their cell, as each one's coverage shows, and unlike surfaces in their slab's thickness and in how fully they're ended."], "members": [{"member": "CH4", "note": "0.8 per nm²; no bond to the surface; its class is unchecked against measurements", "r²SCAN+rVV10": -0.13, "rev-vdW-DF2": -0.12, "RPBE-D3": -0.15, "HSE06-D3": -0.15, "ωB97M-V": -0.14}, {"member": "SiH4", "note": "0.8 per nm²; no bond to the surface; its class is unchecked against measurements", "r²SCAN+rVV10": -0.2, "rev-vdW-DF2": -0.19, "RPBE-D3": -0.18, "HSE06-D3": -0.27, "ωB97M-V": -0.25}, {"member": "GeH4", "note": "0.8 per nm²; no bond to the surface; its class is unchecked against measurements", "r²SCAN+rVV10": -0.19, "rev-vdW-DF2": -0.18, "RPBE-D3": -0.18, "HSE06-D3": -0.28, "ωB97M-V": -0.24}], "agreement": {"margin": 0.05, "all methods": {"on_each_member's_sign": {"agree": 3, "disagree": 0}, "on_each_pair's_order": {"agree": 0, "disagree": 0, "too_close_to_tell": 3}}, "rev-vdW-DF2 against r²SCAN+rVV10": {"on_each_member's_sign": {"agree": 3, "disagree": 0}, "on_each_pair's_order": {"agree": 2, "disagree": 0, "too_close_to_tell": 1}, "mean_difference": 0.01, "mean_absolute_difference_as_percent_of_the_mean_size": 5.8, "mean_absolute_difference_in_changes_between_members_as_percent_of_their_mean_size": null}, "RPBE-D3 against r²SCAN+rVV10": {"on_each_member's_sign": {"agree": 3, "disagree": 0}, "on_each_pair's_order": {"agree": 0, "disagree": 0, "too_close_to_tell": 3}, "mean_difference": 0.00333, "mean_absolute_difference_as_percent_of_the_mean_size": 9.6, "mean_absolute_difference_in_changes_between_members_as_percent_of_their_mean_size": null}, "HSE06-D3 against r²SCAN+rVV10": {"on_each_member's_sign": {"agree": 3, "disagree": 0}, "on_each_pair's_order": {"agree": 2, "disagree": 0, "too_close_to_tell": 1}, "mean_difference": -0.06, "mean_absolute_difference_as_percent_of_the_mean_size": 34.6, "mean_absolute_difference_in_changes_between_members_as_percent_of_their_mean_size": null}, "ωB97M-V against r²SCAN+rVV10": {"on_each_member's_sign": {"agree": 3, "disagree": 0}, "on_each_pair's_order": {"agree": 2, "disagree": 0, "too_close_to_tell": 1}, "mean_difference": -0.0367, "mean_absolute_difference_as_percent_of_the_mean_size": 21.2, "mean_absolute_difference_in_changes_between_members_as_percent_of_their_mean_size": null}}}]}